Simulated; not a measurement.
{"material": "F-43m AlP(110) on R-3m RbNdO₂(10-14)", "family": "junctions of semiconductors and insulators", "design": {"substrate": "RbNdO2", "film": "AlP", "fit": 1}, "method": "One abrupt interface between two stoichiometric slabs in vacuum, at 0 K, with the film strained to the substrate. Indices are on the axes of each space group's standard setting. Each crystal was relaxed beforehand in r²SCAN+rVV10 in VASP. The learned potential PET-MAD ranked its faces and endings, and with D3 chose the arrangement, and but for magnetic metals and some other magnets set the film's thinning and inner displacements and each slab's far face, which DFT holds as they are. r²SCAN+rVV10 in our DFT code (PAW, 480 eV, dipole correction) relaxed up to 6 Å on each side of the interface, and the same atoms of each slab alone, for up to three pairs of endings. The values are those of the pair with the highest work of separation less the cost of its two cuts, which is the potential's less what the bare slabs gain in DFT. Band edges are those of the unstrained bulk crystals in HSE06, plus any spin–orbit shift from r²SCAN in VASP, lined up by the atoms' potentials in each slab's middle, and followed to the interface along any field there.", "check_against_measurements": {"summary": "The valence offsets were compared with published measurements on 103 pairs, whatever face was measured, and the conduction offsets on 40, many of them derived from measured gaps. They were 0.91 and 0.93 eV off (root mean square). Half of the valence offsets were within 0.38 eV, but 19 missed by over 1 eV, and the worst by 3.9 eV. Sorted afterwards, those with a face that is said to be made neutral by a partly filled plane, or with a warning of a field, did no better than predicting no change, and those with a gap of over 6 eV were about 1.2 eV off. The work and the dipole are unchecked. About a fifth of the library was added after this comparison: most of its magnets, ordered alloys and semimetals, every crystal of over 24 atoms, and those with Pr, Nd or a noble gas.", "properties": {"valence offset": {"bar": "missed, with a mean error in a change of 0.92 eV, against a bar of 0.35 and 1.76 for predicting no change", "least_change_taken_as_resolved": "0.95 eV"}, "conduction offset": {"bar": "missed, with a mean error in a change of 0.70 eV, against a bar of 0.35 and 1.42 for predicting no change", "least_change_taken_as_resolved": "0.95 eV"}}}, "known_limit": "Our DFT code often warns that a k-mesh, which is shifted off Γ, lacks the crystal's symmetry. For 107 bulk crystals with that warning, the HSE06 gaps were within 0.1 eV of VASP's. Its effect on the slabs is untested.", "warnings": ["The 4f electrons of Nd are held in the core, as for a trivalent atom, by pslibrary's PAW files with an added f projector that was set by agreement with VASP.", "In real RbNdO₂, 4f levels can lie inside this gap, which may then be narrower by half an eV or more, and neither code has them.", "Nothing tests how far the two crystals would react in time, or whether this interface could be grown. Other faces, endings or oxygen contents can give very different values."], "substrate": {"formula": "RbNdO2", "space_group": "R-3m", "lattice_lengths_A": [3.634, 3.634, 19.558], "face": "(10-14)", "cells_in_the_ending": 1, "outer_planes_before_relaxing": "RbNdO, O at 0.5 Å, RbNdO at 2.8 Å", "on_the_relaxed_bare_face": "each element's outermost atom lies at a depth of 0.0 Å for Rb, 0.2 Å for O and 0.4 Å for Nd", "hse06_gap_eV": 4.79, "r2scan_rvv10_gap_without_spin_orbit_coupling_eV": 3.8, "spin_orbit_coupling_included": true, "bare_ionisation_energy_eV": 4.71, "bare_electron_affinity_eV": -0.08}, "film": {"formula": "AlP", "space_group": "F-43m", "lattice_lengths_A": [5.464, 5.464, 5.464], "face": "(110)", "cells_in_the_ending": 1, "outer_planes_before_relaxing": "AlP, AlP at 1.9 Å", "on_the_relaxed_bare_face": "each element's outermost atom lies at a depth of 0.0 Å for P and 0.6 Å for Al", "note": "The lattice lengths are the unstrained crystal's, and the bare levels the strained film's.", "hse06_gap_eV": 2.27, "r2scan_rvv10_gap_without_spin_orbit_coupling_eV": 1.86, "spin_orbit_coupling_included": false, "bare_ionisation_energy_eV": 6.29, "bare_electron_affinity_eV": 4.02}, "fit": "4 cells of AlP(110) on 3 of RbNdO₂(10-14), with [1-10] along [20-2-1], in 84.5 Å² and 164 atoms; the film is strained by +0.3% and −0.2% in the plane and +0.1% along its normal", "values": {"valence_offset_eV": 1.92, "conduction_offset_eV": -0.61, "work_of_separation_J_per_m2": 0.99, "shortest_distance_across_A": 1.78, "interface_dipole_eV": 3.49, "alignment": "straddling (type I), with the lower conduction edge in AlP and the higher valence edge in AlP"}, "standard_errors": {}, "definitions": {"valence_offset_eV": "The film's valence edge less the substrate's.", "conduction_offset_eV": "The film's conduction edge less the substrate's.", "work_of_separation_J_per_m2": "The energy to part the interface into two relaxed slabs, with the film still strained.", "shortest_distance_across_A": "The shortest distance between an atom of the substrate and one of the film.", "interface_dipole_eV": "How far joining raises the film's levels against the substrate's, from where a common vacuum level puts them."}, "search": ["the learned potential PET-MAD, with D3's dispersion, relaxed 32 placings, and has a work of separation of 0.97 J/m² for this one", "RbNdO₂ ends, before relaxing and in one cell of its face, in RbNdO, O at 0.5 Å, RbNdO at 2.8 Å", "AlP ends, before relaxing and in one cell of its face, in AlP, AlP at 1.9 Å", "the potential has no spin, and was given La in place of Nd"], "other_endings": [], "bonding": "shortest distance across 1.78 Å (Al–O, the film's atom first); contacts within 1.17 times their covalent radii and 0.7 Å of both atoms' shortest: Al–O 2.4 per nm² at 1.78 Å, P–Nd 2.4 per nm² at 2.97–3.03 Å, P–Rb 3.5 per nm² at 3.09–3.36 Å, Al–Rb 1.2 per nm² at 3.79 Å", "structure": {"cell_A": [[0.0, 7.753, 0.0], [-10.902, 0.0, 0.0], [0.0, 0.0, 50.4]], "symbols": "O Rb Nd O O Rb Nd O O Rb Nd O O Rb Nd O O Rb Nd O O Rb Nd O O Rb Nd O O Rb Nd O O Rb Nd O O Rb Nd O O Rb Nd O O Rb Nd O O Rb Nd O O Rb Nd O O Rb Nd O O Rb Nd O O Rb Nd O O Rb Nd O O Rb Nd O O Rb Nd O O Rb Nd O Al P Al P Al P Al P Al P Al P Al P Al P Al P Al P Al P Al P Al P Al P Al P Al P Al P Al P Al P Al P Al P Al P Al P Al P Al P Al P Al P Al P Al P Al P Al P Al P Al P Al P Al P Al P Al P Al P Al P Al P", "substrate_atoms": 84, "positions_from_the_learned_potential_A": [[-5.45, 7.48, 6.94], [-7.26, 5.16, 6.71], [-7.27, 1.21, 7.06], [-5.45, 2.88, 7.25], [-7.27, 1.46, 9.41], [-5.45, 6.9, 9.69], [-5.45, 3.1, 9.64], [-3.63, 4.66, 9.92], [-5.45, 3.24, 12.16], [-7.27, 0.94, 12.4], [-7.27, 4.82, 12.4], [-5.45, 6.39, 12.63], [-7.27, 4.95, 14.81], [-5.45, 2.64, 15.04], [-5.45, 6.52, 15.04], [-3.63, 0.34, 15.28], [-5.45, 6.65, 17.45], [-7.27, 4.35, 17.69], [-7.27, 0.47, 17.69], [-5.45, 2.04, 17.93], [-7.31, 0.63, 20.12], [-5.5, 6.05, 20.42], [-5.47, 2.16, 20.41], [-3.6, 3.81, 20.66], [-5.44, 2.19, 22.75], [-7.07, 7.66, 24.0], [-3.74, 3.81, 23.13], [-5.51, 5.29, 22.98], [-1.82, 7.48, 6.94], [-3.63, 5.16, 6.71], [-3.64, 1.21, 7.06], [-1.82, 2.88, 7.25], [-3.63, 1.46, 9.41], [-1.81, 6.9, 9.69], [-1.82, 3.1, 9.64], [-0.0, 4.66, 9.92], [-1.82, 3.24, 12.16], [-3.63, 0.94, 12.4], [-3.63, 4.82, 12.4], [-1.82, 6.39, 12.63], [-3.63, 4.95, 14.81], [-1.82, 2.64, 15.04], [-1.82, 6.52, 15.04], [-0.0, 0.34, 15.28], [-1.82, 6.65, 17.45], [-3.63, 4.35, 17.69], [-3.63, 0.47, 17.69], [-1.82, 2.04, 17.93], [-3.58, 0.62, 20.16], [-1.84, 6.13, 20.33], [-1.8, 2.26, 20.4], [-0.01, 3.97, 20.87], [-1.74, 2.41, 22.81], [-3.64, 7.73, 23.12], [-0.02, 3.86, 23.31], [-2.23, 5.25, 24.4], [-9.09, 7.48, 6.94], [-10.9, 5.16, 6.71], [-0.0, 1.21, 7.06], [-9.09, 2.88, 7.25], [-10.9, 1.46, 9.41], [-9.08, 6.9, 9.69], [-9.09, 3.1, 9.64], [-7.27, 4.66, 9.92], [-9.08, 3.24, 12.16], [-10.9, 0.94, 12.4], [-10.9, 4.82, 12.4], [-9.08, 6.39, 12.63], [-10.9, 4.95, 14.81], [-9.08, 2.64, 15.04], [-9.08, 6.52, 15.04], [-7.27, 0.34, 15.28], [-9.08, 6.65, 17.45], [-10.9, 4.35, 17.69], [-10.9, 0.47, 17.69], [-9.08, 2.04, 17.93], [-0.01, 0.62, 20.19], [-8.98, 6.16, 20.6], [-9.09, 2.23, 20.46], [-7.3, 3.76, 20.79], [-9.2, 2.43, 22.84], [-0.08, 0.2, 23.21], [-7.15, 3.76, 23.27], [-8.78, 5.27, 24.18], [-6.37, 7.3, 43.08], [-7.47, 5.36, 43.69], [-8.69, 5.36, 41.66], [-4.6, 7.3, 41.57], [-5.98, 7.3, 39.63], [-7.35, 5.37, 39.67], [-8.69, 5.36, 37.72], [-4.6, 7.3, 37.72], [-5.97, 7.3, 35.79], [-7.33, 5.36, 35.79], [-8.69, 5.36, 33.85], [-4.6, 7.3, 33.85], [-5.97, 7.3, 31.92], [-7.33, 5.36, 31.92], [-8.64, 5.37, 29.92], [-4.64, 7.28, 29.99], [-5.92, 7.21, 27.99], [-7.41, 5.37, 27.84], [-9.03, 5.34, 25.95], [-4.55, 7.27, 26.08], [-0.92, 7.3, 43.08], [-2.02, 5.36, 43.69], [-3.24, 5.36, 41.66], [-10.05, 7.3, 41.57], [-0.53, 7.3, 39.63], [-1.9, 5.37, 39.67], [-3.24, 5.36, 37.72], [-10.05, 7.3, 37.72], [-0.51, 7.3, 35.79], [-1.87, 5.36, 35.79], [-3.24, 5.36, 33.85], [-10.05, 7.3, 33.85], [-0.51, 7.3, 31.92], [-1.87, 5.36, 31.92], [-3.26, 5.36, 29.99], [-10.02, 7.3, 30.01], [-0.54, 7.27, 28.13], [-1.9, 5.36, 28.06], [-3.05, 5.39, 25.97], [-10.24, 7.32, 26.15], [-6.37, 3.43, 43.08], [-7.47, 1.49, 43.69], [-8.69, 1.49, 41.66], [-4.6, 3.42, 41.57], [-5.98, 3.43, 39.63], [-7.35, 1.49, 39.67], [-8.69, 1.49, 37.72], [-4.6, 3.43, 37.72], [-5.97, 3.42, 35.79], [-7.33, 1.49, 35.79], [-8.69, 1.49, 33.85], [-4.6, 3.43, 33.85], [-5.97, 3.42, 31.92], [-7.33, 1.49, 31.92], [-8.66, 1.48, 30.01], [-4.64, 3.44, 29.96], [-5.96, 3.51, 27.97], [-7.22, 1.48, 28.05], [-9.13, 1.45, 26.77], [-4.62, 3.48, 26.02], [-0.92, 3.43, 43.08], [-2.02, 1.49, 43.69], [-3.24, 1.49, 41.66], [-10.05, 3.42, 41.57], [-0.53, 3.43, 39.63], [-1.9, 1.49, 39.67], [-3.24, 1.49, 37.72], [-10.05, 3.43, 37.72], [-0.51, 3.42, 35.79], [-1.87, 1.49, 35.79], [-3.24, 1.49, 33.85], [-10.05, 3.43, 33.85], [-0.51, 3.42, 31.92], [-1.87, 1.49, 31.92], [-3.3, 1.49, 30.05], [-10.01, 3.43, 30.02], [-0.56, 3.45, 28.17], [-1.87, 1.49, 28.19], [-3.59, 1.51, 26.65], [-10.26, 3.33, 26.18]], "relaxed_positions_A": [[-5.45, 7.48, 6.94], [-7.26, 5.16, 6.71], [-7.27, 1.21, 7.06], [-5.45, 2.88, 7.25], [-7.27, 1.46, 9.41], [-5.45, 6.9, 9.69], [-5.45, 3.1, 9.64], [-3.63, 4.66, 9.92], [-5.45, 3.24, 12.16], [-7.27, 0.94, 12.4], [-7.27, 4.82, 12.4], [-5.45, 6.39, 12.63], [-7.27, 4.95, 14.81], [-5.45, 2.64, 15.04], [-5.45, 6.52, 15.04], [-3.63, 0.34, 15.28], [-5.45, 6.65, 17.45], [-7.27, 4.35, 17.69], [-7.27, 0.47, 17.69], [-5.45, 2.04, 17.93], [-7.3, 0.61, 20.08], [-5.5, 6.02, 20.32], [-5.47, 2.12, 20.34], [-3.61, 3.73, 20.61], [-5.45, 2.15, 22.67], [-7.07, 7.62, 23.8], [-3.75, 3.74, 23.0], [-5.48, 5.24, 22.84], [-1.82, 7.48, 6.94], [-3.63, 5.16, 6.71], [-3.64, 1.21, 7.06], [-1.82, 2.88, 7.25], [-3.63, 1.46, 9.41], [-1.81, 6.9, 9.69], [-1.82, 3.1, 9.64], [-0.0, 4.66, 9.92], [-1.82, 3.24, 12.16], [-3.63, 0.94, 12.4], [-3.63, 4.82, 12.4], [-1.82, 6.39, 12.63], [-3.63, 4.95, 14.81], [-1.82, 2.64, 15.04], [-1.82, 6.52, 15.04], [0.0, 0.34, 15.28], [-1.82, 6.65, 17.45], [-3.63, 4.35, 17.69], [-3.63, 0.47, 17.69], [-1.82, 2.04, 17.93], [-3.6, 0.61, 20.1], [-1.84, 6.08, 20.29], [-1.81, 2.2, 20.35], [-0.01, 3.87, 20.79], [-1.76, 2.31, 22.71], [-3.65, 7.67, 22.99], [-0.03, 3.7, 23.18], [-2.22, 5.15, 24.23], [-9.09, 7.48, 6.94], [-10.9, 5.16, 6.71], [-0.0, 1.21, 7.06], [-9.09, 2.88, 7.25], [-10.9, 1.46, 9.41], [-9.08, 6.9, 9.69], [-9.09, 3.1, 9.64], [-7.27, 4.66, 9.92], [-9.08, 3.24, 12.16], [-10.9, 0.94, 12.4], [-10.9, 4.82, 12.4], [-9.08, 6.39, 12.63], [-10.9, 4.95, 14.81], [-9.08, 2.64, 15.04], [-9.08, 6.52, 15.04], [-7.27, 0.34, 15.28], [-9.08, 6.65, 17.45], [-10.9, 4.35, 17.69], [-10.9, 0.47, 17.69], [-9.08, 2.04, 17.93], [-0.01, 0.59, 20.12], [-9.0, 6.12, 20.49], [-9.09, 2.17, 20.39], [-7.3, 3.71, 20.7], [-9.19, 2.31, 22.73], [-0.09, 0.08, 23.1], [-7.15, 3.72, 23.05], [-8.75, 5.19, 24.04], [-6.36, 7.25, 42.98], [-7.46, 5.31, 43.59], [-8.68, 5.31, 41.56], [-4.59, 7.25, 41.47], [-5.97, 7.25, 39.53], [-7.34, 5.31, 39.57], [-8.68, 5.31, 37.62], [-4.59, 7.25, 37.62], [-5.95, 7.25, 35.69], [-7.31, 5.31, 35.69], [-8.68, 5.31, 33.75], [-4.59, 7.25, 33.75], [-5.95, 7.25, 31.82], [-7.31, 5.31, 31.82], [-8.63, 5.32, 29.81], [-4.63, 7.23, 29.87], [-5.91, 7.16, 27.86], [-7.4, 5.31, 27.72], [-9.0, 5.26, 25.8], [-4.53, 7.2, 25.96], [-0.91, 7.25, 42.98], [-2.01, 5.31, 43.59], [-3.23, 5.31, 41.56], [-10.04, 7.25, 41.47], [-0.52, 7.25, 39.53], [-1.89, 5.31, 39.57], [-3.23, 5.31, 37.62], [-10.04, 7.25, 37.62], [-0.5, 7.25, 35.69], [-1.86, 5.31, 35.69], [-3.23, 5.31, 33.75], [-10.04, 7.25, 33.75], [-0.5, 7.25, 31.82], [-1.86, 5.31, 31.82], [-3.24, 5.31, 29.87], [-10.01, 7.25, 29.9], [-0.52, 7.22, 28.01], [-1.88, 5.32, 27.92], [-3.02, 5.3, 25.81], [-10.2, 7.26, 26.03], [-6.36, 3.38, 42.98], [-7.46, 1.44, 43.59], [-8.68, 1.44, 41.56], [-4.59, 3.37, 41.47], [-5.97, 3.38, 39.53], [-7.34, 1.44, 39.57], [-8.68, 1.44, 37.62], [-4.59, 3.37, 37.62], [-5.95, 3.37, 35.69], [-7.31, 1.44, 35.69], [-8.68, 1.44, 33.75], [-4.59, 3.37, 33.75], [-5.95, 3.37, 31.82], [-7.31, 1.44, 31.82], [-8.65, 1.43, 29.89], [-4.63, 3.39, 29.85], [-5.94, 3.46, 27.85], [-7.21, 1.43, 27.94], [-9.1, 1.4, 26.61], [-4.6, 3.43, 25.89], [-0.91, 3.38, 42.98], [-2.01, 1.44, 43.59], [-3.23, 1.44, 41.56], [-10.04, 3.37, 41.47], [-0.52, 3.38, 39.53], [-1.89, 1.44, 39.57], [-3.23, 1.44, 37.62], [-10.04, 3.37, 37.62], [-0.5, 3.37, 35.69], [-1.86, 1.44, 35.69], [-3.23, 1.44, 33.75], [-10.04, 3.37, 33.75], [-0.5, 3.37, 31.82], [-1.86, 1.44, 31.82], [-3.29, 1.43, 29.93], [-10.0, 3.38, 29.91], [-0.54, 3.41, 28.04], [-1.85, 1.44, 28.06], [-3.58, 1.45, 26.52], [-10.25, 3.28, 26.05]], "largest_force_eV_per_A": 0.035}, "run_times": ["structure search with the learned potential PET-MAD and D3 (164 atoms): 246 s on 16 vCPUs (AMD EPYC).", "r²SCAN+rVV10 potentials and edges of a bulk crystal in our DFT code, 2 runs (2 to 4 atoms): 4 to 12 s each on 16 vCPUs (AMD EPYC).", "HSE06 band edges of a bulk crystal in our DFT code (4 atoms): 22 s on 16 vCPUs (AMD EPYC).", "HSE06 band edges of a bulk crystal in our DFT code (2 atoms): 4 s on 16 vCPUs (AMD EPYC).", "r²SCAN+rVV10 relaxation of a slab in our DFT code, 3 runs (80 to 164 atoms): 59 to 421 s each on 16 vCPUs (AMD EPYC, Intel Xeon).", "r²SCAN+rVV10 single point of a slab in our DFT code, 3 runs (80 to 164 atoms): 22 to 202 s each on 16 vCPUs (AMD EPYC)."]}